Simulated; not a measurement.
{"film": "amorphous In–Ga–Zn oxide (In:Ga:Zn = 1:1:4)", "defect": "one added F", "series": "Added F atoms in amorphous In–Ga–Zn oxide (In:Ga:Zn = 1:1:4), from site to site", "method": "Plane-wave PAW DFT in our DFT code, at the one k-point (¼, ¼, ¼) and at the film's own fixed lattice. r²SCAN found the structures, with the middle of a smooth cutoff at 330 eV in the searches and then at 540 eV. HSE06, DD-PBE0 and HISS are single points at those structures, at 510 eV. DD-PBE0 has 1/ε∞ = 0.272 of exact exchange, by the film's calculated ε∞, and HISS is a double range-separated hybrid. An even number of electrons was relaxed without spin, and then tested for a lower magnetic state in r²SCAN, but not in the hybrids. \"HSE06, relaxed\" is no single point, but has each structure converged again in HSE06. At each charge DFT relaxed starting structures about the site. Where a first round of those gave a form of the wanted sort, with an even number of electrons, a learned potential proposed more. The lowest form of that sort was taken, which needn't be the lowest in the cell. Where hops were searched, it then settled, step by step, into any lower minimum that it reaches with its charge kept, either over less than 0.2 eV or, if that minimum is no hop away, by a way no higher than its lowest hop. The film wasn't annealed about it. Only the ion F⁻ was searched, between the film's atoms or in the place of an O that it pushes out. The first starts lay within about 3.5 Å of the chosen O, and were followed wherever they relaxed to. A hop moves the defect by over 1.5 Å, or changes which anions are bonded to each other. It keeps its charge all the way, and in r²SCAN has a barrier back of at least 0.15 eV. Ways on which the charge leaves for a band weren't aimed at, and don't count. A move of under 2.5 Å counts only if the ion both loses a metal and gains one. Changing places with an O was hardly searched. A hop may only cross the void that it's in, and leaving that can take several times as much, so the lowest doesn't show how mobile it is. A hop's barrier is r²SCAN's highest saddle over the start, with no zero-point energy or correction for images. Where it has several, those within 0.1 eV of that one were tested too, and some lower ones, as where its prefactor is large. Its rate adds the waiting time over any of them that lengthens the wait by a quarter or more in some method. An untested one may still be the slowest. A rate is along that one way, and counts no time in any minimum but the start. A hop's end may fall further. A single hop may be undone, so these aren't the activation energies of diffusion. Climbing-image nudged elastic bands (NEBs) ran towards the likeliest neighbouring minima. A saddle was sought at each hump, and any that converged was relaxed down both sides, until saddles, or NEBs with no hump, joined the two ends, or a few rounds had run. The lowest hops found are given, with each sort of end in turn. Rates are from harmonic transition-state theory with quantum modes and no thermal expansion, times Skodje and Truhlar's tunnelling factor for a parabolic barrier. A prefactor is one saddle's rate divided by exp(−barrier/kT), so it includes the zero-point energy, which the barrier leaves out. Every method's rate has r²SCAN's prefactor, in which any other mode within 15 cm⁻¹ of zero counts as 15. The modes are the whole cell's, at the lower cutoff. Structures and charges are r²SCAN's. A way that was still unjoined after a few rounds of NEBs was dropped, unless those put it under every joined hop, in which case more were run. In, Ga and Zn count as bonded to O, F or N within 2.65, 2.35 and 2.5 Å, and to Cl within 0.35 more. Two anions are bonded within 2.1 Å, or 2.3 with Cl. A metal's count of O leaves out an added O₂. Its bond to O is broken or made if it passes that length by 0.15 Å on both sides.", "film's_making": "The film is modelled by 6 cubic, periodic and stoichiometric cells of 156 atoms, with no surface and no hydrogen of their own. A learned potential cooled each from a melt, at 10 K/ps from 1,900 to 700 K, at no pressure. 2 more of this film's cells were dropped for beginning to crystallise. r²SCAN relaxed the cells to zero pressure, though a cube keeps a shear stress of about 1 GPa, and aged them: it put a vacancy (neutral, and +2) or a proton at each O, or a hydride beside each metal atom, relaxed, undid that and relaxed again, and kept any form that was over 0.04 eV lower with no O–O or metal–metal bond. A wider search can still find lower ones. A sputtered or ALD film isn't made so, and its structure may differ.", "known_errors": "At 14 sites of seven such defects in two compositions, r²SCAN's search was repeated with about twice the starts and paths. Two, of F and Cl in an O's place, found lower starts and hadn't ended. Of the others' 14 lowest barriers, eight stayed within 0.05 eV, and six fell, by 3 to 23%, so a lower hop is often missed. Converged again in cells four times as large, in r²SCAN at the lower cutoff, 13 barriers moved by 0.06 eV (root mean square; 4% of their mean), and one of them by about 20%. Another, which moves 26 atoms, didn't converge there. At the same structures, 94 r²SCAN barriers, none of them O₂'s, differed in VASP by 0.05 eV (root mean square; 4% of their mean), and the oxide ion's by 9%. Against the RPA at the same structures, 131 barriers of F, Cl, N₂ and the oxide ion differed by 8% in r²SCAN, 4% in HSE06, 5% in DD-PBE0 and 14% in HISS (root mean squares, over their mean of 1.3 eV). These defects' prefactors weren't tested, and nor was the harmonic approximation.", "lab_check": "We know of no measured barrier or rate that is surely this defect's, so these values are unchecked.", "cell": {"atoms": "In12 Ga12 Zn48 O84", "side_Å": 12.49, "film's_density_g/cm³": 5.7}, "site": "cell 1, site 103, an O that was chosen at random, apart from its cell's others", "charges": [{"charge": "−1", "start": {"it_is": "a fluoride ion", "its_anions": [{"atom": "F", "its_metals_(and_how_many_O_each_has)": "Zn at 1.96 Å (4 O), Zn at 2.03 Å (3 O)", "Bader_charge_e": -0.79}]}, "search": "21 relaxations at neighbouring places, 21 NEBs and 18 saddles, some of which may be the same", "hops": [{"hop": "F moves to another place", "its_move_Å": 4.49, "its_metals": {"kept": "none", "lost": "Zn2", "gained": "InGaZn"}, "saddles_on_the_way": 1, "film's_change": {"furthest_move": "F by 4.49 Å", "move_over_0.5_Å": "1 F and 1 O", "bonds_broken": "1 Zn–O", "bonds_made": "1 In–O and 1 Zn–O"}, "saddle": {"its_unstable_mode_moves_most": "F", "its_anions": [{"atom": "F", "its_metals_(and_how_many_O_each_has)": "Zn at 2.00 Å (4 O), Zn at 2.30 Å (4 O), Zn at 2.50 Å (4 O), In at 2.64 Å (5 O)", "Bader_charge_e": -0.82}], "imaginary_wavenumber_cm⁻¹": 80}, "end": {"it_is": "a fluoride ion", "its_anions": [{"atom": "F", "its_metals_(and_how_many_O_each_has)": "Zn at 2.08 Å (4 O), Ga at 2.15 Å (4 O), In at 2.31 Å (5 O)", "Bader_charge_e": -0.81}]}, "end_over_the_start_eV": {"r²SCAN": 0.85, "HSE06": 0.96, "DD-PBE0": 0.95, "HISS": 0.95, "HSE06, relaxed": 0.96}, "barrier's_range_across_methods": {"eV": 0.14, "percent_of_their_mean": 12}, "zero-point_change_eV": -0.01, "rates": {"100 °C": {"prefactor_THz": 11.0, "log10_of_the_rate_per_second": {"r²SCAN": -1.2, "HSE06": -2.7, "DD-PBE0": -2.6, "HISS": -3.1, "HSE06, relaxed": -2.7}, "range_in_decades": 1.9}, "250 °C": {"prefactor_THz": 11.0, "log10_of_the_rate_per_second": {"r²SCAN": 2.9, "HSE06": 1.8, "DD-PBE0": 1.9, "HISS": 1.5, "HSE06, relaxed": 1.8}, "range_in_decades": 1.3}, "400 °C": {"prefactor_THz": 11.0, "log10_of_the_rate_per_second": {"r²SCAN": 5.1, "HSE06": 4.3, "DD-PBE0": 4.4, "HISS": 4.1, "HSE06, relaxed": 4.3}, "range_in_decades": 1.0}}}], "barriers_of_the_other_hops_that_were_found,_in_r²SCAN_at_the_lower_cutoff_eV": [1.09, 1.11, 1.41]}], "note_on_the_runs": "A run of rough relaxations has up to four, with the time of all and the steps of the longest.", "run_times": ["rough r²SCAN relaxations of a search, in our DFT code, 6 runs (157 atoms): 88 to 874 s each on 4 vCPUs (AMD EPYC, Intel Xeon).", "rough r²SCAN bands, with their saddles and descents, in our DFT code, 21 runs (157 atoms): 202 to 5,320 s each on 4 vCPUs (AMD EPYC, Intel Xeon).", "r²SCAN relaxation and single point, in our DFT code, 2 runs (157 atoms): 200 to 316 s each on 8 vCPUs (AMD EPYC, Intel Xeon).", "single points in HSE06, DD-PBE0, HISS, with the search for lower states, in our DFT code, 3 runs (157 atoms): 550 to 601 s each on 16 vCPUs (AMD EPYC).", "HSE06 relaxation and single point, in our DFT code, 2 runs (157 atoms): 332 to 370 s each on 16 vCPUs (AMD EPYC).", "the whole cell's rough r²SCAN force constants, by finite differences, in our DFT code, 3 runs (157 atoms): 20,950 to 34,034 s each on 4 vCPUs (AMD EPYC, Intel Xeon).", "r²SCAN saddle search and single point, in our DFT code (157 atoms): 353 s on 8 vCPUs (Intel Xeon).", "HSE06 saddle search and single point, in our DFT code (157 atoms): 487 s on 16 vCPUs (AMD EPYC)."]}